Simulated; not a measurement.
{"series": "Single impacts of H at 25 eV on bare Si(100), with buckled dimers (p(2×2)), after adding 13.5 F per nm², along the normal", "what_changes": "the aim", "about": "These values are gathered from the members' own records, and the series may have further members that aren't given here. A pair of members is compared in the methods that have both. The methods disagree on it if two put it in opposite orders, each by more than any stated margin, and it's otherwise too close to tell if one is within that margin. Signs are counted likewise. A percentage is null where the mean size is within the margin. Agreement between methods doesn't show that they're right.", "quantities": [{"quantity": "the greatest kinetic energy of any of the slab's atoms, in eV", "methods_and_checks": ["Each value is from one trajectory of a neutral atom into a slab at rest, by Born–Oppenheimer dynamics in VASP in the functional that is named. It hasn't been checked against measurements."], "members": [{"member": "a point 0.1 Å from the highest Si atom", "note": "Its own record lists a doubt.", "r²SCAN": 2.8}, {"member": "point 1 of an evenly scattered sequence", "note": "Its own record lists a doubt.", "r²SCAN": 1.39}]}, {"quantity": "the potential energy at the step with the greatest force on the projectile, in eV", "methods_and_checks": ["Single points in VASP on structures from one r²SCAN trajectory for each member, counted from the slab at rest and the projectile far away. All the methods share those structures, and what an impact leaves is partly chance, so their agreement doesn't make a jump between members a trend. No such energy has been checked against a measurement."], "members": [{"member": "a point 0.1 Å from the highest Si atom", "note": "Its own record lists a doubt.", "r²SCAN": 24.22, "r²SCAN+rVV10": 24.2, "PBEsol": 23.97, "RPBE": 24.37}, {"member": "point 1 of an evenly scattered sequence", "note": "Its own record lists a doubt.", "r²SCAN": 14.81, "r²SCAN+rVV10": 14.79, "PBEsol": 14.63, "RPBE": 14.92}], "agreement": {"margin": 0.2, "all methods": {"on_each_member's_sign": {"agree": 2, "disagree": 0}, "on_each_pair's_order": {"agree": 1, "disagree": 0}}, "r²SCAN+rVV10 against r²SCAN": {"on_each_member's_sign": {"agree": 2, "disagree": 0}, "on_each_pair's_order": {"agree": 1, "disagree": 0}, "mean_difference": -0.02, "mean_absolute_difference_as_percent_of_the_mean_size": 0.1, "mean_absolute_difference_in_changes_between_members_as_percent_of_their_mean_size": 0.0}, "PBEsol against r²SCAN": {"on_each_member's_sign": {"agree": 2, "disagree": 0}, "on_each_pair's_order": {"agree": 1, "disagree": 0}, "mean_difference": -0.215, "mean_absolute_difference_as_percent_of_the_mean_size": 1.1, "mean_absolute_difference_in_changes_between_members_as_percent_of_their_mean_size": 0.7}, "RPBE against r²SCAN": {"on_each_member's_sign": {"agree": 2, "disagree": 0}, "on_each_pair's_order": {"agree": 1, "disagree": 0}, "mean_difference": 0.13, "mean_absolute_difference_as_percent_of_the_mean_size": 0.7, "mean_absolute_difference_in_changes_between_members_as_percent_of_their_mean_size": 0.4}}}]}